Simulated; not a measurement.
{"subject": "a clean grain boundary", "material": "Ag", "boundary": "Σ99 (557)[1-10] symmetric tilt boundary", "method": "A search for its forms on interatomic potentials, to be followed by DFT.", "no_result": "No candidate's relaxation in r²SCAN gave a result. Its grains distorted to their middles, or turned.", "run_times": ["search for the boundary's low forms, on the learned potential NEP89 (in LAMMPS) and the learned potential PET-MAD, 4 runs: 741 to 962 s each on 16 vCPUs (AMD EPYC, Intel Xeon).", "r²SCAN relaxation of the bulk, in the DFT code (1 atoms): 17 s on 16 vCPUs (AMD EPYC).", "r²SCAN relaxation of one form of the boundary, with single points of it and of the perfect crystal, in the DFT code, 5 runs (60 to 66 atoms): 285 to 389 s each on 16 vCPUs (AMD EPYC, Intel Xeon, Intel Xeon 6975P-C)."]}